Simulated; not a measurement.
{"material": "amorphous Ge₂₈Si₁₀Ga₅Te₂₉.₁S₂₇.₉", "family": "chalcogenide glasses", "design": {"Ge": 28, "As": 0, "Sb": 0, "Si": 10, "Ga": 5, "chalcogens": {"Te": 51, "S": 49}}, "nominal_atomic_percent": {"Ge": 28, "Si": 10, "Ga": 5, "Te": 29.07, "S": 27.93}, "method": "One small cell of this glass, which a learned potential quenched from the melt. r²SCAN-D3 in the DFT code relaxed the atoms without spin, in a cell whose volume the potential had set, and HSE06 was run on the result. A gap lies between a cell's highest filled and lowest empty levels at Γ. The gap without tail states leaves about four orbitals per hundred atoms out of each band. The formation energy is from the elements' crystals, with no correction. The quench is many orders of magnitude faster than any real melt's, and the glass has no hydrogen or pores, so a deposited film may be denser or lighter. This composition may crystallise or unmix when it is really melted. In tests r²SCAN-D3 lowered the potential's resting cells by 20 to 75 meV/atom, so the potential's structures are approximate.", "check_against_measurements": "None of these values has been checked against measurements.", "atoms_in_the_cell": {"Ga": 4, "Ge": 22, "S": 22, "Si": 8, "Te": 23}, "shows_crystalline_order": false, "formation_energy_ev_per_atom": -0.211, "r2scan_gap_ev": 0.571, "r2scan_gap_without_tail_states_ev": 1.429, "hse06_gap_ev": 0.892, "hse06_gap_without_tail_states_ev": 1.799, "relaxation": {"converged": true, "steps": 12, "energy_change_ev": -1.942, "largest_force_left_ev_per_angstrom": 0.039}, "structure_from_the_learned_potential": {"cubic_cell_side_angstrom": 13.322, "positions_angstrom": {"Ga": [[11.209, 1.21, 11.5], [3.642, 5.017, 12.15], [6.08, 7.107, 1.145], [7.254, 9.071, 7.478]], "Ge": [[7.162, 4.703, 6.327], [11.958, 3.492, 1.004], [5.781, 13.302, 4.5], [4.684, 11.703, 9.638], [13.264, 8.681, 8.144], [8.612, 2.745, 8.631], [10.654, 4.957, 10.79], [10.151, 2.711, 6.515], [11.882, 0.203, 4.056], [3.457, 9.277, 7.039], [8.171, 13.033, 5.136], [4.283, 0.808, 6.318], [12.706, 8.705, 10.639], [1.609, 5.145, 2.605], [4.872, 7.573, 10.144], [0.641, 11.064, 1.282], [6.82, 6.068, 10.765], [8.735, 5.19, 3.81], [8.723, 4.761, 0.134], [10.192, 10.834, 6.95], [13.133, 7.689, 5.755], [12.517, 9.682, 4.247]], "S": [[1.352, 4.522, 6.323], [5.244, 8.458, 2.842], [0.441, 7.273, 12.099], [10.65, 9.22, 11.486], [3.628, 4.485, 3.602], [4.49, 11.784, 3.399], [2.483, 5.01, 10.186], [11.301, 4.653, 5.9], [10.646, 2.747, 9.849], [6.504, 10.278, 5.681], [0.223, 10.746, 11.324], [6.148, 12.034, 0.348], [2.522, 1.476, 5.007], [3.304, 0.29, 0.476], [5.27, 0.329, 10.698], [12.515, 5.499, 9.395], [2.104, 8.552, 8.784], [10.446, 12.535, 10.678], [3.458, 11.043, 11.466], [5.764, 1.416, 2.72], [2.213, 4.006, 0.413], [9.519, 8.816, 7.559]], "Si": [[12.994, 3.47, 5.508], [6.491, 8.459, 4.53], [0.579, 5.46, 10.976], [4.911, 13.055, 1.765], [3.011, 3.511, 5.372], [11.522, 11.131, 11.834], [0.337, 3.764, 12.612], [4.543, 12.59, 12.391]], "Te": [[4.811, 3.352, 7.196], [6.704, 4.688, 2.018], [5.917, 3.803, 11.666], [10.039, 11.14, 4.271], [2.19, 8.259, 4.841], [8.055, 7.46, 12.754], [2.965, 12.156, 7.634], [12.698, 11.197, 7.604], [12.793, 8.714, 1.843], [0.124, 2.696, 3.089], [0.471, 1.489, 11.565], [9.187, 1.954, 4.159], [6.593, 9.744, 9.925], [8.835, 7.901, 3.82], [12.436, 1.231, 6.659], [5.714, 6.989, 6.548], [8.65, 12.869, 7.697], [0.793, 11.819, 3.987], [9.941, 1.905, 0.389], [4.026, 7.553, 12.797], [10.769, 5.67, 1.785], [11.452, 12.049, 0.867], [8.628, 5.558, 8.849]]}}, "structure_relaxed_by_dft": {"cubic_cell_side_angstrom": 13.322, "positions_angstrom": {"Ga": [[11.044, 1.065, 11.692], [3.49, 4.923, 12.107], [6.096, 7.137, 1.016], [7.254, 9.113, 7.279]], "Ge": [[7.487, 4.868, 6.118], [11.878, 3.503, 1.054], [5.852, 0.24, 4.382], [4.397, 11.584, 9.537], [13.135, 8.734, 8.349], [8.531, 2.434, 8.584], [10.327, 4.706, 10.695], [10.156, 2.663, 6.554], [11.995, 0.12, 4.1], [3.368, 9.064, 7.366], [8.252, 13.091, 5.039], [4.58, 0.901, 6.606], [12.584, 8.704, 10.801], [1.531, 5.182, 2.496], [4.573, 7.516, 10.017], [0.631, 11.047, 1.235], [6.557, 6.071, 10.698], [9.01, 5.452, 3.544], [8.559, 4.673, 0.026], [10.215, 10.953, 7.205], [12.739, 7.636, 6.044], [13.133, 9.547, 4.417]], "S": [[1.393, 4.514, 6.331], [5.588, 8.773, 2.532], [0.217, 7.171, 12.191], [10.517, 9.185, 11.533], [3.558, 4.628, 3.531], [4.616, 12.027, 3.259], [2.231, 4.889, 10.212], [11.288, 4.646, 6.05], [10.471, 2.471, 9.89], [6.66, 10.381, 5.461], [0.096, 10.691, 11.611], [6.319, 12.024, 0.109], [2.794, 1.529, 5.177], [3.653, 0.547, 0.274], [5.327, 0.168, 10.334], [12.236, 5.356, 9.506], [1.917, 8.579, 9.066], [10.217, 12.449, 10.925], [3.403, 11.094, 11.492], [6.272, 1.41, 2.468], [2.148, 3.857, 0.425], [9.471, 8.909, 7.716]], "Si": [[13.003, 3.494, 5.584], [6.875, 8.651, 4.191], [0.336, 5.352, 11.072], [5.211, 13.149, 1.558], [3.113, 3.614, 5.319], [11.349, 11.072, 12.068], [0.277, 3.554, 12.64], [4.682, 12.637, 12.197]], "Te": [[5.05, 3.732, 6.991], [6.73, 4.876, 2.185], [5.773, 3.727, 11.594], [10.237, 11.321, 4.55], [2.0, 8.088, 5.289], [8.016, 7.35, 12.539], [2.873, 11.803, 7.455], [12.632, 11.313, 8.053], [13.267, 8.543, 2.027], [0.15, 2.784, 3.118], [0.318, 1.275, 11.631], [9.173, 2.113, 4.22], [6.314, 9.716, 9.692], [9.243, 8.136, 3.644], [12.469, 1.253, 6.676], [5.98, 7.077, 6.075], [8.428, 12.902, 7.727], [0.921, 11.902, 4.098], [9.932, 1.891, 0.608], [3.916, 7.449, 12.751], [10.76, 5.808, 1.35], [11.357, 11.868, 1.103], [8.448, 5.543, 8.832]]}}, "run_times": ["a learned potential's quench at 0.5 K/ps in LAMMPS, 4 melts to a run, 4 runs (399 to 401 atoms): 7,504 to 7,634 s each on 4 vCPUs (AMD EPYC).", "a learned potential's quench of 6 small cells in LAMMPS (79 atoms): 294 s on 4 vCPUs (AMD EPYC).", "r²SCAN-D3 relaxation, 6 runs (79 to 82 atoms): 96 to 404 s each on 16 vCPUs (AMD EPYC, Intel Xeon).", "r²SCAN-D3 single point, 6 runs (79 to 82 atoms): 10 to 14 s each on 16 vCPUs (AMD EPYC).", "HSE06 single point, 6 runs (79 to 82 atoms): 30 to 36 s each on 16 vCPUs (AMD EPYC)."]}